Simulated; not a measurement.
{"material": "I4/m Zr₅Te₄(110) on P-3m1 Rb₂PtC₂(10-10)", "family": "metals on semiconductors and insulators", "design": {"substrate": "Rb2PtC2", "film": "Zr5Te4", "fit": 1}, "method": "One abrupt interface between two stoichiometric slabs in vacuum, at 0 K, with the film strained to the substrate. Indices are on the axes of each space group's standard setting. Each crystal was relaxed beforehand in r²SCAN+rVV10 in VASP. The learned potential PET-MAD ranked its faces and endings, and with D3 chose the arrangement, and but for magnetic metals and some other magnets set the film's thinning and inner displacements and each slab's far face, which DFT holds as they are. r²SCAN+rVV10 in our DFT code (PAW, 480 eV, dipole correction) relaxed up to 6 Å on each side of the interface, and the same atoms of each slab alone, for up to three pairs of endings. The values are those of the pair with the highest work of separation less the cost of its two cuts, which is the potential's less what the bare slabs gain in DFT. Band edges are those of the unstrained bulk crystals in HSE06, plus any spin–orbit shift from r²SCAN in VASP, lined up by the atoms' potentials in each slab's middle, and followed to the interface along any field there.", "check_against_measurements": {"summary": "The barriers were compared with published measurements on 249 pairs, whatever face was measured and with a pair's two barriers related by its measured gap, and were 0.45 eV off for electrons and 0.53 for holes (root mean square), with the largest misses on wide gaps. Their differences between two substrates under one metal beat predicting none, though for electrons only narrowly without the gaps of over 5 eV, but those between two metals on one substrate didn't: they were 0.44 eV off against 0.38, though 70% of those measured at 0.2 eV or more had the right sign. The works were compared with those of 62 pairs, mostly from liquid drops on ceramics or glass and then raised by 28% (the median by which the solid metals' calculated surface energies exceed their liquids' measured surface tensions), and were 0.76 J/m² too high on average, most of all on nitrides, SiC and diamond, and their differences were worse than predicting none (1.04 against 0.54 J/m²). The dipole is unchecked. Where two metals' barriers were calculated to differ by 0.65 eV or more, the measured difference was typically a third of that, so a ranking of metals is the calculation's, and may not hold in real contacts. The 25 electron barriers that were calculated at 0.6 eV or less, with 1.5 eV or more for holes, were 0.5 eV too low on average. About a fifth of the library was added after this comparison: most of its magnets, ordered alloys and semimetals, every crystal of over 24 atoms, and those with Pr, Nd or a noble gas. Eleven electron barriers with those metals, seven of them Cr's, were then 0.77 eV off, or 0.43 without Cr on BN, which was 2.2 eV too low. Three more were stopped unfinished.", "properties": {"electron barrier": {"bar": "missed, with an error in a change of substrate of 0.63 eV, against a bar of 0.40 and 1.31 for predicting no change", "least_change_taken_as_resolved": "0.65 eV"}, "hole barrier": {"bar": "missed, with an error in a change of substrate of 0.80 eV, against a bar of 0.40 and 1.71 for predicting no change", "least_change_taken_as_resolved": "0.8 eV"}}, "failed": {"a barrier's change between two metals on one substrate": "an error of 0.44 eV, against a bar of 0.40 and 0.38 for predicting no change", "work of separation": "an error in a change of 1.04 J/m², against a bar of 0.45 and 0.54 for predicting no change"}}, "known_limit": "Against measurements of liquid metals on crystals with a gap, this method's works of separation did worse than predicting no change. They are those of ideal, clean faces, and can be many times the measured ones, above all on diamond, SiC and nitrides.", "warnings": ["Nothing tests how far the two crystals would react in time, or whether this interface could be grown. Other faces, endings or oxygen contents can give very different values."], "substrate": {"formula": "Rb2PtC2", "space_group": "P-3m1", "lattice_lengths_A": [5.352, 5.352, 5.191], "face": "(10-10)", "cells_in_the_ending": 1, "outer_planes_before_relaxing": "Rb, PtC₂ at 1.5 Å", "on_the_relaxed_bare_face": "each element's outermost atom lies at a depth of 0.0 Å for Rb, 1.4 Å for C and 1.4 Å for Pt", "hse06_gap_eV": 1.49, "r2scan_rvv10_gap_without_spin_orbit_coupling_eV": 1.19, "spin_orbit_coupling_included": true, "bare_ionisation_energy_eV": 1.96, "bare_electron_affinity_eV": 0.47}, "film": {"formula": "Zr5Te4", "space_group": "I4/m", "lattice_lengths_A": [10.804, 10.804, 3.87], "face": "(110)", "cells_in_the_ending": 1, "outer_planes_before_relaxing": "ZrTe, Te at 0.8 Å, Zr at 2.1 Å, Zr at 2.5 Å", "on_the_relaxed_bare_face": "each element's outermost atom lies at a depth of 0.0 Å for Te and 0.3 Å for Zr", "note": "The lattice lengths are the unstrained crystal's, and the bare levels the strained film's.", "bare_work_function_eV": 3.51}, "fit": "4 cells of Zr₅Te₄(110) on 4 of Rb₂PtC₂(10-10), with [001] along [1-213], in 111.1 Å² and 172 atoms; the film is strained by −1.4% and −4.7% in the plane and +2.8% along its normal", "values": {"electron_barrier_eV": 0.81, "hole_barrier_eV": 0.68, "work_of_separation_J_per_m2": 0.36, "shortest_distance_across_A": 2.74, "interface_dipole_eV": 2.23}, "standard_errors": {}, "definitions": {"electron_barrier_eV": "The substrate's conduction edge less the Fermi level.", "hole_barrier_eV": "The Fermi level less the substrate's valence edge.", "work_of_separation_J_per_m2": "The energy to part the interface into two relaxed slabs, with the film still strained.", "shortest_distance_across_A": "The shortest distance between an atom of the substrate and one of the film.", "interface_dipole_eV": "How far joining raises the film's levels against the substrate's, from where a common vacuum level puts them."}, "search": ["the learned potential PET-MAD, with D3's dispersion, relaxed 32 placings, and has a work of separation of 0.36 J/m² for this one", "Rb₂PtC₂ ends, before relaxing and in one cell of its face, in Rb, PtC₂ at 1.5 Å", "Zr₅Te₄ ends, before relaxing and in one cell of its face, in ZrTe, Te at 0.8 Å, Zr at 2.1 Å, Zr at 2.5 Å"], "other_endings": [], "bonding": "shortest distance across 2.74 Å (Zr–Pt, the film's atom first); contacts within 1.17 times their covalent radii and 0.7 Å of both atoms' shortest: Zr–Pt 0.9 per nm² at 2.74 Å, Zr–Rb 2.7 per nm² at 3.33–4.23 Å, Te–Rb 6.3 per nm² at 3.38–3.99 Å", "structure": {"cell_A": [[5.191, 5.352, 0.0], [-10.381, 10.704, 0.0], [0.0, 0.0, 50.4]], "symbols": "Rb Pt C C Rb Rb Pt C C Rb Rb Pt C C Rb Rb Pt C C Rb Rb Pt C C Rb Rb Pt C C Rb Rb Pt C C Rb Rb Pt C C Rb Rb Pt C C Rb Rb Pt C C Rb Rb Pt C C Rb Rb Pt C C Rb Rb Pt C C Rb Rb Pt C C Rb Rb Pt C C Rb Rb Pt C C Rb Rb Pt C C Rb Rb Pt C C Rb Rb Pt C C Rb Rb Pt C C Rb Te Zr Te Zr Zr Zr Te Zr Te Te Zr Te Zr Zr Zr Te Zr Te Te Zr Te Zr Zr Zr Te Zr Te Te Zr Te Zr Zr Zr Te Zr Te Te Zr Te Zr Zr Zr Te Zr Te Te Zr Te Zr Zr Zr Te Zr Te Te Zr Te Zr Zr Zr Te Zr Te Te Zr Te Zr Zr Zr Te Zr Te", "substrate_atoms": 100, "positions_from_the_learned_potential_A": [[-3.56, 8.03, 6.72], [-0.22, 10.7, 8.12], [-2.18, 5.35, 8.14], [-3.44, 5.35, 8.16], [-1.45, 8.03, 9.72], [-3.78, 10.7, 11.2], [-5.19, 8.03, 12.74], [-1.96, 8.03, 12.74], [-3.23, 8.03, 12.74], [-1.47, 5.35, 14.28], [-3.72, 8.03, 15.83], [-5.19, 5.35, 17.37], [-1.96, 5.35, 17.37], [-3.23, 5.35, 17.37], [-1.47, 8.03, 18.92], [-3.72, 10.7, 20.46], [-5.19, 8.03, 22.01], [-1.96, 8.03, 22.01], [-3.23, 8.03, 22.01], [-1.42, 5.36, 23.5], [-3.63, 8.13, 25.13], [-4.98, 5.31, 26.48], [-1.72, 5.45, 26.48], [-2.99, 5.41, 26.45], [-1.51, 7.93, 28.18], [-3.56, 13.38, 6.72], [-5.41, 10.7, 8.12], [-2.18, 10.7, 8.14], [-3.44, 10.7, 8.16], [-6.64, 8.03, 9.72], [-8.97, 10.7, 11.2], [-5.19, 13.38, 12.74], [-7.15, 8.03, 12.74], [-3.23, 13.38, 12.74], [-1.47, 10.7, 14.28], [-3.72, 13.38, 15.83], [-5.19, 10.7, 17.37], [-1.96, 10.7, 17.37], [-3.23, 10.7, 17.37], [-6.66, 8.03, 18.92], [-8.91, 10.7, 20.46], [-5.19, 13.38, 22.01], [-7.15, 8.03, 22.01], [-3.23, 13.38, 22.01], [-1.34, 10.71, 23.53], [-3.94, 13.13, 25.12], [-4.92, 10.74, 27.49], [-1.78, 10.57, 26.66], [-2.99, 10.61, 27.01], [-6.74, 7.9, 27.78], [1.63, 2.68, 6.72], [4.97, 5.34, 8.12], [-7.37, 10.7, 8.14], [-8.63, 10.7, 8.16], [-6.64, 13.38, 9.72], [1.41, 5.35, 11.2], [0.0, 2.68, 12.74], [-7.15, 13.38, 12.74], [1.96, 2.68, 12.74], [-6.66, 10.7, 14.28], [1.47, 2.68, 15.83], [0.0, 0.0, 17.37], [-7.15, 10.7, 17.37], [-8.42, 10.7, 17.37], [-6.66, 13.38, 18.92], [1.47, 5.35, 20.46], [0.0, 2.68, 22.01], [-7.15, 13.38, 22.01], [1.96, 2.68, 22.01], [-6.91, 10.66, 23.67], [1.54, 2.78, 25.07], [-10.03, 10.72, 26.4], [-6.86, 10.83, 27.08], [-8.07, 10.77, 26.72], [-6.53, 13.74, 28.14], [1.63, 8.03, 6.72], [-0.22, 5.34, 8.12], [3.01, 5.35, 8.14], [1.75, 5.35, 8.16], [-1.45, 2.67, 9.72], [-3.78, 5.35, 11.2], [0.0, 8.03, 12.74], [-1.96, 2.68, 12.74], [1.96, 8.03, 12.74], [3.72, 5.35, 14.28], [1.47, 8.03, 15.83], [0.0, 5.35, 17.37], [3.23, 5.35, 17.37], [1.96, 5.35, 17.37], [-1.47, 2.68, 18.92], [-3.72, 5.35, 20.46], [0.0, 8.03, 22.01], [-1.96, 2.68, 22.01], [1.96, 8.03, 22.01], [3.73, 5.37, 23.43], [1.44, 8.07, 25.0], [0.28, 5.46, 26.54], [3.54, 5.39, 26.36], [2.28, 5.43, 26.46], [-1.37, 2.72, 27.67], [-8.46, 8.8, 43.68], [-1.75, 1.94, 43.36], [1.04, 1.8, 42.9], [-7.63, 10.62, 41.53], [-4.64, 10.26, 41.04], [-0.36, 0.54, 40.63], [-9.01, 9.36, 39.28], [-6.27, 9.25, 38.48], [0.47, 2.34, 38.48], [-7.16, 10.16, 35.83], [-0.41, 3.26, 35.84], [-0.24, 0.45, 35.02], [-8.86, 9.25, 33.64], [-5.9, 8.97, 33.23], [1.0, 1.87, 32.8], [-7.64, 10.72, 31.34], [-7.51, 7.9, 31.02], [-0.79, 0.98, 30.68], [0.62, 7.46, 43.68], [-3.05, 11.3, 43.36], [-5.45, 5.81, 42.9], [-3.74, 3.93, 41.53], [-0.75, 3.57, 41.04], [-1.66, 9.91, 40.63], [0.07, 8.02, 39.28], [-2.38, 2.56, 38.48], [-6.02, 6.35, 38.48], [-3.26, 3.47, 35.83], [-6.9, 7.27, 35.84], [-1.55, 9.86, 35.04], [0.15, 7.96, 33.7], [-2.04, 2.22, 33.29], [-5.57, 5.97, 32.79], [-3.88, 4.04, 31.41], [1.57, 6.56, 30.96], [-2.14, 10.42, 30.64], [-5.87, 11.47, 43.68], [0.85, 4.61, 43.36], [3.64, 4.47, 42.9], [-5.04, 13.29, 41.53], [-7.24, 7.59, 41.04], [2.24, 3.22, 40.63], [-6.41, 12.03, 39.28], [-3.68, 11.93, 38.48], [3.07, 5.02, 38.48], [-4.56, 12.84, 35.83], [2.19, 5.93, 35.84], [2.34, 3.14, 35.07], [-6.34, 11.97, 33.68], [-3.35, 11.6, 33.24], [3.55, 4.51, 32.8], [-5.11, 13.33, 31.4], [-4.94, 10.65, 30.24], [1.71, 3.72, 30.67], [-1.97, 4.78, 43.68], [-5.64, 8.63, 43.36], [-2.85, 8.49, 42.9], [-1.14, 6.6, 41.53], [1.84, 6.25, 41.04], [-4.25, 7.23, 40.63], [-2.52, 5.34, 39.28], [0.21, 5.24, 38.48], [-3.42, 9.03, 38.48], [-0.67, 6.15, 35.83], [-4.3, 9.94, 35.84], [-4.15, 7.17, 35.04], [-2.45, 5.26, 33.7], [0.58, 4.91, 33.3], [-2.92, 8.58, 32.8], [-1.23, 6.67, 31.47], [-1.08, 3.85, 31.06], [-4.67, 7.78, 30.61]], "relaxed_positions_A": [[-3.56, 8.03, 6.72], [-0.22, 10.7, 8.12], [-2.18, 5.35, 8.14], [-3.44, 5.35, 8.16], [-1.45, 8.03, 9.72], [-3.78, 10.7, 11.2], [-5.19, 8.03, 12.74], [-1.96, 8.03, 12.74], [-3.23, 8.03, 12.74], [-1.47, 5.35, 14.28], [-3.72, 8.03, 15.83], [-5.19, 5.35, 17.37], [-1.96, 5.35, 17.37], [-3.23, 5.35, 17.37], [-1.47, 8.03, 18.92], [-3.72, 10.7, 20.46], [-5.19, 8.03, 22.01], [-1.96, 8.03, 22.01], [-3.23, 8.03, 22.01], [-1.44, 5.36, 23.51], [-3.6, 8.1, 25.13], [-5.01, 5.31, 26.49], [-1.75, 5.45, 26.51], [-3.02, 5.4, 26.48], [-1.5, 7.95, 28.19], [-3.56, 13.38, 6.72], [-5.41, 10.7, 8.12], [-2.18, 10.7, 8.14], [-3.44, 10.7, 8.16], [-6.64, 8.03, 9.72], [-8.97, 10.7, 11.2], [-5.19, 13.38, 12.74], [-7.15, 8.03, 12.74], [-3.23, 13.38, 12.74], [-1.47, 10.7, 14.28], [-3.72, 13.38, 15.83], [-5.19, 10.7, 17.37], [-1.96, 10.7, 17.37], [-3.23, 10.7, 17.37], [-6.66, 8.03, 18.92], [-8.91, 10.7, 20.46], [-5.19, 13.38, 22.01], [-7.15, 8.03, 22.01], [-3.23, 13.38, 22.01], [-1.35, 10.71, 23.53], [-3.96, 13.18, 25.11], [-4.94, 10.74, 27.48], [-1.79, 10.58, 26.68], [-3.01, 10.62, 27.04], [-6.78, 7.9, 27.77], [1.63, 2.68, 6.72], [4.97, 5.34, 8.12], [-7.37, 10.7, 8.14], [-8.63, 10.7, 8.16], [-6.64, 13.38, 9.72], [1.41, 5.35, 11.2], [0.0, 2.68, 12.74], [-7.15, 13.38, 12.74], [1.96, 2.68, 12.74], [-6.66, 10.7, 14.28], [1.47, 2.68, 15.83], [0.0, 0.0, 17.37], [-7.15, 10.7, 17.37], [-8.42, 10.7, 17.37], [-6.66, 13.38, 18.92], [1.47, 5.35, 20.46], [0.0, 2.68, 22.01], [-7.15, 13.38, 22.01], [1.96, 2.68, 22.01], [-6.9, 10.66, 23.67], [1.56, 2.77, 25.07], [-10.06, 10.72, 26.43], [-6.9, 10.82, 27.11], [-8.11, 10.77, 26.75], [-6.57, 13.74, 28.14], [1.63, 8.03, 6.72], [-0.22, 5.34, 8.12], [3.01, 5.35, 8.14], [1.75, 5.35, 8.16], [-1.45, 2.67, 9.72], [-3.78, 5.35, 11.2], [0.0, 8.03, 12.74], [-1.96, 2.68, 12.74], [1.96, 8.03, 12.74], [3.72, 5.35, 14.28], [1.47, 8.03, 15.83], [0.0, 5.35, 17.37], [3.23, 5.35, 17.37], [1.96, 5.35, 17.37], [-1.47, 2.68, 18.92], [-3.72, 5.35, 20.46], [0.0, 8.03, 22.01], [-1.96, 2.68, 22.01], [1.96, 8.03, 22.01], [3.75, 5.38, 23.43], [1.46, 8.06, 25.0], [0.25, 5.45, 26.53], [3.51, 5.39, 26.37], [2.24, 5.43, 26.47], [-1.38, 2.71, 27.66], [-8.46, 8.8, 43.69], [-1.75, 1.94, 43.37], [1.05, 1.8, 42.91], [-7.63, 10.62, 41.54], [-4.64, 10.27, 41.05], [-0.35, 0.55, 40.64], [-9.01, 9.36, 39.29], [-6.27, 9.26, 38.48], [0.48, 2.34, 38.49], [-7.15, 10.17, 35.84], [-0.4, 3.26, 35.85], [-0.23, 0.44, 35.07], [-8.87, 9.29, 33.62], [-5.87, 8.97, 33.25], [1.03, 1.84, 32.86], [-7.61, 10.73, 31.34], [-7.5, 7.91, 31.03], [-0.78, 0.97, 30.72], [0.63, 7.46, 43.69], [-3.04, 11.31, 43.37], [-5.44, 5.81, 42.91], [-3.74, 3.93, 41.54], [-0.75, 3.58, 41.05], [-1.65, 9.91, 40.64], [0.08, 8.02, 39.29], [-2.38, 2.57, 38.48], [-6.01, 6.36, 38.49], [-3.26, 3.48, 35.84], [-6.89, 7.27, 35.85], [-1.54, 9.85, 35.09], [0.15, 7.98, 33.7], [-2.04, 2.22, 33.31], [-5.52, 5.92, 32.84], [-3.87, 4.03, 31.43], [1.58, 6.58, 30.94], [-2.12, 10.41, 30.68], [-5.86, 11.48, 43.69], [0.85, 4.62, 43.37], [3.64, 4.48, 42.91], [-5.03, 13.3, 41.54], [-7.24, 7.59, 41.05], [2.24, 3.22, 40.64], [-6.41, 12.04, 39.29], [-3.68, 11.93, 38.48], [3.07, 5.02, 38.49], [-4.56, 12.84, 35.84], [2.19, 5.94, 35.85], [2.35, 3.13, 35.11], [-6.33, 11.97, 33.67], [-3.35, 11.58, 33.26], [3.59, 4.47, 32.86], [-5.1, 13.31, 31.4], [-4.93, 10.65, 30.22], [1.73, 3.71, 30.71], [-1.97, 4.79, 43.69], [-5.64, 8.63, 43.37], [-2.85, 8.49, 42.91], [-1.14, 6.61, 41.54], [1.85, 6.26, 41.05], [-4.25, 7.24, 40.64], [-2.52, 5.35, 39.29], [0.22, 5.24, 38.48], [-3.42, 9.03, 38.49], [-0.67, 6.15, 35.84], [-4.3, 9.95, 35.85], [-4.14, 7.17, 35.08], [-2.45, 5.28, 33.7], [0.59, 4.91, 33.31], [-2.89, 8.55, 32.84], [-1.2, 6.66, 31.48], [-1.08, 3.84, 31.05], [-4.65, 7.77, 30.63]], "largest_force_eV_per_A": 0.07}, "run_times": ["structure search with the learned potential PET-MAD and D3 (172 atoms): 412 s on 16 vCPUs (AMD EPYC).", "r²SCAN+rVV10 potentials and edges of a bulk crystal in our DFT code (5 atoms): 4 s on 16 vCPUs (AMD EPYC).", "HSE06 band edges of a bulk crystal in our DFT code (5 atoms): 6 s on 16 vCPUs (AMD EPYC).", "r²SCAN+rVV10 relaxation of a slab in our DFT code, 3 runs (72 to 172 atoms): 100 to 765 s each on 16 vCPUs (Intel Xeon).", "r²SCAN+rVV10 single point of a slab in our DFT code, 3 runs (72 to 172 atoms): 58 to 491 s each on 16 vCPUs (Intel Xeon)."]}